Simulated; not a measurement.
{"material": "amorphous Si₅₇Ta₄₃ oxide", "family": "silicate, aluminate and oxynitride glasses", "design": {"Al": 0, "Mg": 0, "Sr": 0, "La": 0, "Y": 0, "Sc": 0, "Ta": 43, "Ti": 0, "nitrogen": 0}, "nominal_atomic_percent": {"Si": 17.73, "Ta": 13.38, "O": 68.9}, "method": "One small cell of this glass, which a learned potential quenched from the melt. r²SCAN in the DFT code relaxed the atoms without spin, in a cell whose volume the potential had set, and HSE06 was run on the result. A gap lies between a cell's highest filled and lowest empty levels at Γ, so tail and defect states count. The formation energy is from the elements' crystals and O₂ and N₂ molecules, with no correction. The quench is many orders of magnitude faster than any real melt's, and the glass has no hydrogen or pores, so a deposited film may be denser or lighter. This composition may crystallise or unmix when it is really melted.", "check_against_measurements": "None of these values has been checked against measurements.", "atoms_in_the_cell": {"O": 53, "Si": 14, "Ta": 10}, "shows_crystalline_order": false, "formation_energy_ev_per_atom": -2.913, "r2scan_gap_ev": 4.2, "hse06_gap_ev": 5.289, "relaxation": {"converged": true, "steps": 9, "energy_change_ev": -0.304, "largest_force_left_ev_per_angstrom": 0.016}, "structure_from_the_learned_potential": {"cubic_cell_side_angstrom": 10.713, "positions_angstrom": {"O": [[5.108, 9.856, 4.254], [2.564, 8.447, 1.178], [6.438, 6.914, 8.192], [0.525, 5.268, 9.278], [4.948, 4.48, 7.518], [5.105, 7.114, 3.681], [3.55, 6.358, 5.878], [9.189, 1.68, 5.67], [4.984, 8.231, 6.449], [0.18, 8.842, 5.221], [2.043, 10.542, 6.504], [0.586, 3.378, 2.279], [5.731, 0.134, 8.804], [0.498, 4.01, 4.828], [0.196, 8.415, 2.521], [1.932, 2.224, 0.4], [2.371, 4.433, 7.439], [4.016, 9.09, 9.755], [7.18, 5.146, 2.638], [9.486, 4.042, 7.753], [1.515, 6.521, 4.395], [0.377, 5.907, 6.677], [4.938, 7.363, 0.78], [2.297, 1.25, 4.183], [2.015, 4.874, 0.739], [0.717, 1.89, 7.208], [7.366, 7.487, 10.522], [9.941, 1.462, 9.374], [2.823, 6.733, 9.877], [4.844, 1.816, 4.19], [2.576, 9.07, 4.071], [3.223, 3.096, 2.452], [8.76, 9.529, 9.847], [0.514, 7.152, 0.278], [4.211, 0.838, 0.087], [7.515, 9.395, 7.543], [6.559, 5.901, 5.498], [7.211, 0.708, 3.882], [8.677, 7.294, 4.471], [3.129, 3.775, 4.9], [0.495, 9.9, 0.413], [10.133, 5.657, 3.053], [7.094, 8.058, 2.328], [2.354, 0.787, 8.965], [9.021, 0.855, 1.642], [6.08, 9.713, 0.505], [9.244, 6.723, 8.318], [3.713, 3.059, 9.382], [6.047, 0.533, 6.227], [3.426, 2.108, 7.013], [9.087, 3.188, 3.429], [7.86, 1.339, 7.906], [10.541, 0.32, 3.807]], "Si": [[3.064, 1.732, 10.082], [2.148, 1.164, 7.408], [3.596, 7.876, 0.036], [1.969, 3.431, 1.483], [5.768, 0.569, 4.642], [6.798, 0.157, 7.589], [5.021, 10.314, 10.136], [1.462, 5.96, 10.383], [3.657, 3.534, 7.822], [6.376, 8.144, 0.905], [10.279, 5.48, 7.985], [0.942, 8.489, 1.089], [3.369, 2.469, 3.961], [10.424, 4.128, 3.416]], "Ta": [[1.909, 5.095, 5.663], [4.185, 8.274, 4.748], [7.045, 6.568, 3.623], [5.332, 6.25, 6.798], [9.662, 0.192, 0.001], [10.538, 7.35, 4.027], [1.364, 10.331, 4.737], [8.965, 1.344, 3.701], [7.947, 7.974, 8.791], [9.558, 2.17, 7.482]]}}, "structure_relaxed_by_dft": {"cubic_cell_side_angstrom": 10.713, "positions_angstrom": {"O": [[5.076, 9.854, 4.273], [2.557, 8.427, 1.17], [6.473, 6.89, 8.198], [0.562, 5.244, 9.273], [4.901, 4.456, 7.46], [5.02, 7.13, 3.65], [3.544, 6.407, 5.897], [9.133, 1.796, 5.653], [5.103, 8.181, 6.378], [0.183, 8.863, 5.217], [2.109, 10.458, 6.534], [0.568, 3.316, 2.278], [5.71, 0.122, 8.774], [0.525, 4.046, 4.806], [0.161, 8.424, 2.493], [1.919, 2.213, 0.396], [2.332, 4.412, 7.418], [4.004, 9.084, 9.751], [7.246, 5.301, 2.695], [9.512, 4.033, 7.739], [1.533, 6.562, 4.394], [0.385, 5.927, 6.672], [4.948, 7.39, 0.78], [2.298, 1.277, 4.262], [1.997, 4.856, 0.774], [0.673, 1.768, 7.139], [7.379, 7.518, 10.557], [9.981, 1.459, 9.395], [2.841, 6.701, 9.902], [4.85, 1.821, 4.222], [2.551, 9.125, 4.055], [3.213, 3.061, 2.461], [8.743, 9.577, 9.871], [0.516, 7.13, 0.271], [4.195, 0.845, 0.06], [7.527, 9.345, 7.579], [6.498, 5.837, 5.475], [7.215, 0.705, 3.872], [8.711, 7.262, 4.477], [3.151, 3.818, 4.885], [0.518, 9.883, 0.379], [10.203, 5.672, 3.039], [7.047, 8.132, 2.363], [2.305, 0.781, 8.978], [9.046, 0.891, 1.637], [6.08, 9.742, 0.474], [9.277, 6.714, 8.361], [3.663, 3.061, 9.357], [6.09, 0.513, 6.222], [3.379, 2.082, 7.008], [9.082, 3.21, 3.43], [7.909, 1.265, 7.932], [10.522, 0.387, 3.864]], "Si": [[3.042, 1.735, 10.068], [2.136, 1.107, 7.41], [3.598, 7.87, 0.037], [1.961, 3.4, 1.495], [5.772, 0.557, 4.641], [6.818, 0.114, 7.596], [5.004, 10.32, 10.118], [1.472, 5.936, 10.402], [3.619, 3.518, 7.793], [6.365, 8.191, 0.927], [10.309, 5.471, 7.987], [0.94, 8.47, 1.074], [3.372, 2.477, 3.989], [10.442, 4.134, 3.397]], "Ta": [[1.925, 5.117, 5.648], [4.149, 8.243, 4.765], [7.034, 6.683, 3.684], [5.343, 6.228, 6.8], [9.69, 0.194, 10.702], [10.559, 7.366, 4.022], [1.36, 10.34, 4.784], [8.959, 1.365, 3.621], [7.935, 7.934, 8.823], [9.54, 2.155, 7.44]]}}, "run_times": ["a learned potential's quench at 7 K/ps in LAMMPS, 4 melts to a run, 4 runs (402 atoms): 2,607 to 3,327 s each on 4 vCPUs (AMD EPYC, Intel Xeon).", "a learned potential's quench of 6 small cells in LAMMPS (77 atoms): 157 s on 4 vCPUs (AMD EPYC).", "r²SCAN relaxation, 6 runs (77 to 84 atoms): 53 to 91 s each on 16 vCPUs (Intel Xeon).", "r²SCAN single point, 6 runs (77 to 84 atoms): 7 to 12 s each on 16 vCPUs (Intel Xeon).", "HSE06 single point, 6 runs (77 to 84 atoms): 22 to 38 s each on 16 vCPUs (Intel Xeon)."]}